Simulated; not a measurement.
{"series": "Adsorption of compounds of Al on GaN(10-10), with one OH on each top Ga and one H on each top N", "what_changes": "the ligands", "about": "These values are gathered from the members' own records, and the series may have further members that aren't given here. A pair of members is compared in the methods that have both. The methods disagree on it if two put it in opposite orders, each by more than any stated margin, and it's otherwise too close to tell if one is within that margin. Signs are counted likewise. A percentage is null where the mean size is within the margin. Agreement between methods doesn't show that they're right.", "quantities": [{"quantity": "adsorption energy, in eV", "methods_and_checks": ["Plane-wave PAW DFT, with one adsorbate in a periodic slab's cell. A learned potential proposed the poses, r²SCAN+rVV10 relaxed the best, and the other functionals took its lowest structure, which they relaxed again on metals and left as it was elsewhere, so another form may be lower in them. Each value is for the lowest structure found in which the adsorbate stays whole, counted from the clean slab and the free adsorbate, and is negative for binding. A member that reacted in every start, or in effect in its lowest structure, is missing. Reactions weren't searched for and no barrier was calculated, so a member with no remark on a lower product may be only metastable too. Members can also differ in their cell, as each one's coverage shows, and unlike surfaces in their slab's thickness and in how fully they're ended."], "members": [{"member": "AlCl3", "note": "1.0 per nm²; Al bonded to the surface's O at 1.79 Å, hydrogen-bonded; counted from the monomer, though its vapour can be largely dimers; the search also met a lower product of a reaction, at -2.65 eV in r²SCAN+rVV10; its class is unchecked against measurements", "r²SCAN+rVV10": -2.43, "rev-vdW-DF2": -2.14, "RPBE-D3": -2.03, "HSE06-D3": -2.51, "ωB97M-V": -2.4}, {"member": "AlMe2Cl", "note": "1.0 per nm²; Al bonded to the surface's O at 1.86 Å, hydrogen-bonded; counted from the monomer, though its vapour can be largely dimers; its class is unchecked against measurements", "r²SCAN+rVV10": -1.95, "rev-vdW-DF2": -1.69, "RPBE-D3": -1.6, "HSE06-D3": -1.99, "ωB97M-V": -1.93}, {"member": "AlMe3", "note": "1.0 per nm²; Al bonded to the surface's O at 1.89 Å; counted from the monomer, though its vapour can be largely dimers; its class is unchecked against measurements", "r²SCAN+rVV10": -1.55, "rev-vdW-DF2": -1.29, "RPBE-D3": -1.22, "HSE06-D3": -1.56, "ωB97M-V": -1.51}], "agreement": {"margin": 0.05, "all methods": {"on_each_member's_sign": {"agree": 3, "disagree": 0}, "on_each_pair's_order": {"agree": 3, "disagree": 0}}, "rev-vdW-DF2 against r²SCAN+rVV10": {"on_each_member's_sign": {"agree": 3, "disagree": 0}, "on_each_pair's_order": {"agree": 3, "disagree": 0}, "mean_difference": 0.27, "mean_absolute_difference_as_percent_of_the_mean_size": 13.7, "mean_absolute_difference_in_changes_between_members_as_percent_of_their_mean_size": 3.4}, "RPBE-D3 against r²SCAN+rVV10": {"on_each_member's_sign": {"agree": 3, "disagree": 0}, "on_each_pair's_order": {"agree": 3, "disagree": 0}, "mean_difference": 0.36, "mean_absolute_difference_as_percent_of_the_mean_size": 18.2, "mean_absolute_difference_in_changes_between_members_as_percent_of_their_mean_size": 8.0}, "HSE06-D3 against r²SCAN+rVV10": {"on_each_member's_sign": {"agree": 3, "disagree": 0}, "on_each_pair's_order": {"agree": 3, "disagree": 0}, "mean_difference": -0.0433, "mean_absolute_difference_as_percent_of_the_mean_size": 2.2, "mean_absolute_difference_in_changes_between_members_as_percent_of_their_mean_size": 8.0}, "ωB97M-V against r²SCAN+rVV10": {"on_each_member's_sign": {"agree": 3, "disagree": 0}, "on_each_pair's_order": {"agree": 3, "disagree": 0}, "mean_difference": 0.03, "mean_absolute_difference_as_percent_of_the_mean_size": 1.5, "mean_absolute_difference_in_changes_between_members_as_percent_of_their_mean_size": 2.3}}}]}